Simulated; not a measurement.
{"material": "Cmce Bi₂TeO₆(010) on P-4m2 Ga₂AsP(001) [zincblende (100)]", "family": "junctions of semiconductors and insulators", "design": {"substrate": "Ga2AsP", "film": "Bi2TeO6", "fit": 1}, "method": "One abrupt interface between two stoichiometric slabs in vacuum, at 0 K, with the film strained to the substrate. Indices are on the axes of each space group's standard setting. Each crystal was relaxed beforehand in r²SCAN+rVV10 in VASP. The learned potential PET-MAD ranked its faces and endings, and with D3 chose the arrangement, and but for magnetic metals and some other magnets set the film's thinning and inner displacements and each slab's far face, which DFT holds as they are. r²SCAN+rVV10 in our DFT code (PAW, 480 eV, dipole correction) relaxed up to 6 Å on each side of the interface, and the same atoms of each slab alone, for up to three pairs of endings. The values are those of the pair with the highest work of separation less the cost of its two cuts, which is the potential's less what the bare slabs gain in DFT. Band edges are those of the unstrained bulk crystals in HSE06, plus any spin–orbit shift from r²SCAN in VASP, lined up by the atoms' potentials in each slab's middle, and followed to the interface along any field there.", "check_against_measurements": {"summary": "The valence offsets were compared with published measurements on 103 pairs, whatever face was measured, and the conduction offsets on 40, many of them derived from measured gaps. They were 0.91 and 0.93 eV off (root mean square). Half of the valence offsets were within 0.38 eV, but 19 missed by over 1 eV, and the worst by 3.9 eV. Sorted afterwards, those with a face that is said to be made neutral by a partly filled plane, or with a warning of a field, did no better than predicting no change, and those with a gap of over 6 eV were about 1.2 eV off. The work and the dipole are unchecked. About a fifth of the library was added after this comparison: most of its magnets, ordered alloys and semimetals, every crystal of over 24 atoms, and those with Pr, Nd or a noble gas.", "properties": {"valence offset": {"bar": "missed, with a mean error in a change of 0.92 eV, against a bar of 0.35 and 1.76 for predicting no change", "least_change_taken_as_resolved": "0.95 eV"}, "conduction offset": {"bar": "missed, with a mean error in a change of 0.70 eV, against a bar of 0.35 and 1.42 for predicting no change", "least_change_taken_as_resolved": "0.95 eV"}}}, "warnings": ["Under this face, Ga₂AsP's ordered cell has planes with unlike shares of As and P, where a random alloy's are alike. So its bare levels and the values belong to this ordering and ending, and needn't be the alloy's.", "Ga₂AsP is a small ordered cell, which stands for a crystal whose mixed atoms are usually disordered. Its gap and band edges may differ from a random one's by a few tenths of an eV.", "Nothing tests how far the two crystals would react in time, or whether this interface could be grown. Other faces, endings or oxygen contents can give very different values."], "caution": "Some of these results are doubtful; see the notes after them.", "substrate": {"formula": "Ga2AsP", "space_group": "P-4m2", "lattice_lengths_A": [3.912, 3.912, 5.561], "face": "(001)", "cells_in_the_ending": 2, "outer_planes_before_relaxing": "Ga, P₂ at 1.3 Å, Ga₂ at 2.7 Å", "on_the_relaxed_bare_face": "each element's outermost atom lies at a depth of 0.0 Å for Ga, 0.2 Å for P and 3.1 Å for As", "hse06_gap_eV": 1.76, "r2scan_rvv10_gap_without_spin_orbit_coupling_eV": 1.45, "spin_orbit_coupling_included": true, "bare_ionisation_energy_eV": 5.09, "bare_electron_affinity_eV": 3.33}, "film": {"formula": "Bi2TeO6", "space_group": "Cmce", "lattice_lengths_A": [5.362, 16.491, 5.373], "face": "(010)", "cells_in_the_ending": 1, "outer_planes_before_relaxing": "O₂, Bi₂ at 1.3 Å, O₂ at 2.3 Å (the cut goes through a plane of O₄, and leaves it partly filled, with O₂)", "on_the_relaxed_bare_face": "each element's outermost atom lies at a depth of 0.0 Å for O, 1.1 Å for Bi and 4.1 Å for Te", "note": "The lattice lengths are the unstrained crystal's, and the bare levels the strained film's.", "hse06_gap_eV": 2.97, "r2scan_rvv10_gap_without_spin_orbit_coupling_eV": 2.15, "spin_orbit_coupling_included": true, "bare_ionisation_energy_eV": 8.31, "bare_electron_affinity_eV": 5.34}, "fit": "1 cell of Bi₂TeO₆(010) on 2 of Ga₂AsP(001), with [001] along [110], in 30.6 Å² and 86 atoms; the film is strained by +3.2% and +3.0% in the plane and −2.7% along its normal", "values": {"valence_offset_eV": -1.21, "conduction_offset_eV": -0.0, "work_of_separation_J_per_m2": 1.92, "shortest_distance_across_A": 1.57, "interface_dipole_eV": 2.02, "alignment": "between types I and II, as the two conduction edges are nearly level"}, "standard_errors": {}, "definitions": {"valence_offset_eV": "The film's valence edge less the substrate's.", "conduction_offset_eV": "The film's conduction edge less the substrate's.", "work_of_separation_J_per_m2": "The energy to part the interface into two relaxed slabs, with the film still strained.", "shortest_distance_across_A": "The shortest distance between an atom of the substrate and one of the film.", "interface_dipole_eV": "How far joining raises the film's levels against the substrate's, from where a common vacuum level puts them."}, "search": ["the learned potential PET-MAD, with D3's dispersion, relaxed 32 placings of 2 pairs of endings, and has a work of separation of 1.92 J/m² for this one", "Ga₂AsP(001) is made neutral by a partly filled outer plane, and ends, before relaxing and in 2 cells of its face, in Ga, P₂ at 1.3 Å, Ga₂ at 2.7 Å", "Bi₂TeO₆ ends, before relaxing and in one cell of its face, in O₂, Bi₂ at 1.3 Å, O₂ at 2.3 Å (the cut goes through a plane of O₄, and leaves it partly filled, with O₂)", "Ga₂AsP's indices are on its ordered cell's axes, and its (001) is the (100) face of its parent zincblende"], "other_endings": ["in the same DFT with Ga₂AsP ending in Ga, As₂ at 1.4 Å, Ga₂ at 2.9 Å, which ranks 0.52 J/m² behind: valence offset −2.42 eV, conduction offset −1.22 eV, dipole +0.96 eV and work of separation 1.41 J/m², with a bare ionisation energy of 4.93 eV for Ga₂AsP and O–Ga nearest across (its joined cell's furthest atom, of Bi, moved 1.39 Å; less sure, for a field in a slab, next to no gap in the joined cell and a rearranged joined cell)"], "bonding": "shortest distance across 1.57 Å (O–P, the film's atom first); contacts within 1.17 times their covalent radii and 0.7 Å of both atoms' shortest: O–P 3.3 per nm² at 1.57 Å, O–Ga 3.3 per nm² at 1.82 Å", "structure": {"cell_A": [[3.912, 3.912, 0.0], [-3.912, 3.912, 0.0], [0.0, 0.0, 60.48]], "symbols": "Ga As As Ga Ga P P Ga Ga As As Ga Ga P P Ga Ga As As Ga Ga P P Ga Ga As As Ga Ga P P Ga O O Bi Bi O O O O Te Te O O O O Bi Bi O O O O Bi Bi O O O O Te Te O O O O Bi Bi O O O O Bi Bi O O O O Te Te O O O O Bi Bi O O", "substrate_atoms": 32, "positions_from_the_learned_potential_A": [[-1.96, 3.92, 7.17], [3.59, 3.92, 7.29], [0.32, 3.92, 7.28], [0.0, 5.87, 8.81], [-0.0, 1.96, 8.81], [-1.96, 5.86, 10.19], [-1.95, 1.96, 10.19], [1.96, 3.91, 11.52], [-1.96, 3.91, 11.52], [0.0, 0.0, 12.96], [0.0, 3.91, 12.96], [0.0, 5.87, 14.4], [0.0, 1.96, 14.4], [1.96, 1.96, 15.74], [1.96, 5.87, 15.74], [1.96, 3.91, 17.08], [-1.96, 3.91, 17.08], [0.0, 0.0, 18.52], [0.0, 3.91, 18.52], [0.0, 5.87, 19.96], [0.0, 1.96, 19.96], [1.96, 1.96, 21.3], [1.96, 5.87, 21.3], [1.94, 3.92, 22.62], [-1.93, 3.91, 22.65], [3.89, 3.89, 24.03], [0.03, 3.9, 24.1], [-0.01, 5.9, 25.51], [-0.01, 1.88, 25.5], [1.94, 2.03, 26.94], [-1.92, 2.33, 26.76], [1.5, 4.21, 27.54], [-0.24, 6.78, 53.3], [1.48, 4.58, 53.31], [1.96, 2.94, 52.19], [1.41, 6.29, 52.2], [3.1, 4.44, 51.0], [-0.06, 5.11, 51.0], [-2.36, 4.53, 49.68], [-0.19, 2.78, 49.61], [-0.38, 0.81, 49.17], [-0.4, 4.73, 49.18], [1.57, 4.91, 48.69], [-0.58, 6.68, 48.75], [-0.04, 1.03, 47.35], [-0.72, 4.48, 47.36], [1.52, 2.7, 46.39], [-2.28, 2.81, 46.38], [-0.38, 2.75, 45.14], [-2.34, 4.71, 45.12], [1.58, 4.71, 45.15], [-0.38, 6.67, 45.17], [-0.32, 4.76, 43.91], [-0.43, 0.74, 43.9], [1.23, 6.44, 42.94], [1.91, 2.98, 42.95], [-0.38, 2.77, 41.61], [-2.33, 4.73, 41.51], [-2.33, 2.77, 41.14], [1.58, 2.77, 41.14], [-0.38, 6.69, 40.67], [1.58, 4.72, 40.78], [-2.0, 2.99, 39.33], [1.23, 2.53, 39.34], [-0.43, 4.65, 38.37], [-0.33, 0.86, 38.36], [-2.33, 4.71, 37.12], [-0.38, 2.76, 37.1], [-0.38, 6.66, 37.13], [1.58, 4.71, 37.15], [1.64, 2.81, 35.89], [-2.39, 2.7, 35.88], [3.19, 4.49, 34.92], [-0.05, 4.94, 34.93], [-2.37, 5.11, 33.7], [-0.93, 2.82, 33.48], [-0.32, 0.9, 33.13], [-0.49, 4.68, 33.11], [1.23, 4.15, 32.4], [-0.24, 6.51, 32.61], [0.06, 1.95, 30.69], [-1.38, 4.6, 31.31], [1.95, 2.84, 30.71], [-1.29, 3.23, 29.64], [0.58, 4.15, 29.11], [-1.97, 5.29, 28.37]], "relaxed_positions_A": [[-1.96, 3.92, 7.17], [3.59, 3.92, 7.29], [0.32, 3.92, 7.28], [0.0, 5.87, 8.81], [-0.0, 1.96, 8.81], [-1.96, 5.86, 10.19], [-1.95, 1.96, 10.19], [1.96, 3.91, 11.52], [-1.96, 3.91, 11.52], [0.0, 0.0, 12.96], [0.0, 3.91, 12.96], [0.0, 5.87, 14.4], [0.0, 1.96, 14.4], [1.96, 1.96, 15.74], [1.96, 5.87, 15.74], [1.96, 3.91, 17.08], [-1.96, 3.91, 17.08], [0.0, 0.0, 18.52], [0.0, 3.91, 18.52], [0.0, 5.87, 19.96], [0.0, 1.96, 19.96], [1.96, 1.96, 21.3], [1.96, 5.87, 21.3], [1.94, 3.92, 22.62], [-1.93, 3.9, 22.66], [3.89, 3.9, 24.04], [0.04, 3.91, 24.11], [-0.0, 5.91, 25.53], [-0.0, 1.89, 25.51], [1.94, 2.06, 26.96], [-1.91, 2.35, 26.78], [1.49, 4.23, 27.57], [-0.25, 6.79, 53.31], [1.46, 4.59, 53.32], [1.95, 2.95, 52.2], [1.4, 6.3, 52.21], [3.08, 4.45, 51.01], [-0.07, 5.12, 51.02], [-2.37, 4.54, 49.7], [-0.2, 2.79, 49.62], [-0.4, 0.82, 49.19], [-0.41, 4.74, 49.19], [1.55, 4.91, 48.71], [-0.59, 6.69, 48.77], [-0.06, 1.04, 47.36], [-0.73, 4.49, 47.37], [1.51, 2.71, 46.41], [-2.3, 2.82, 46.4], [-0.39, 2.76, 45.15], [-2.35, 4.72, 45.14], [1.57, 4.72, 45.17], [-0.39, 6.68, 45.19], [-0.33, 4.77, 43.92], [-0.44, 0.75, 43.92], [1.22, 6.45, 42.95], [1.9, 2.99, 42.96], [-0.39, 2.78, 41.62], [-2.34, 4.73, 41.52], [-2.34, 2.78, 41.15], [1.57, 2.78, 41.15], [-0.39, 6.7, 40.68], [1.57, 4.73, 40.79], [-2.01, 3.0, 39.34], [1.22, 2.54, 39.35], [-0.44, 4.66, 38.39], [-0.34, 0.87, 38.38], [-2.34, 4.72, 37.13], [-0.39, 2.77, 37.12], [-0.39, 6.67, 37.15], [1.56, 4.72, 37.17], [1.63, 2.82, 35.9], [-2.4, 2.71, 35.9], [3.18, 4.5, 34.93], [-0.06, 4.95, 34.94], [-2.38, 5.08, 33.73], [-0.92, 2.83, 33.5], [-0.33, 0.92, 33.16], [-0.51, 4.69, 33.14], [1.2, 4.16, 32.41], [-0.29, 6.52, 32.63], [0.06, 1.98, 30.69], [-1.4, 4.61, 31.35], [1.95, 2.86, 30.74], [-1.31, 3.25, 29.67], [0.55, 4.18, 29.13], [-1.99, 5.29, 28.37]], "largest_force_eV_per_A": 0.018}, "notes_on_the_results": {"known_limit": "Our DFT code often warns that a k-mesh, which is shifted off Γ, lacks the crystal's symmetry. For 107 bulk crystals with that warning, the HSE06 gaps were within 0.1 eV of VASP's. Its effect on the slabs is untested. ", "warnings": ["Ga₂AsP's bare levels, and so the dipole, are those of its partly filled plane, and may be far from a real surface's. So may the line-up, where the crystals hardly bond.", "Bi₂TeO₆'s bare levels, and so the dipole, are those of its partly filled plane, and may be far from a real surface's. So may the line-up, where the crystals hardly bond.", "The joined cell has rearranged, moving an atom of O in Bi₂TeO₆ by 1.7 Å, and another search could end elsewhere."]}, "run_times": ["structure search with the learned potential PET-MAD and D3 (86 atoms): 226 s on 16 vCPUs (Intel Xeon).", "r²SCAN+rVV10 potentials and edges of a bulk crystal in our DFT code, 2 runs (4 to 18 atoms): 7 to 8 s each on 16 vCPUs (AMD EPYC, Intel Xeon).", "HSE06 band edges of a bulk crystal in our DFT code, 2 runs (4 to 18 atoms): 6 to 26 s each on 16 vCPUs (AMD EPYC, Intel Xeon).", "r²SCAN+rVV10 relaxation of a slab in our DFT code, 5 runs (32 to 86 atoms): 44 to 434 s each on 16 vCPUs (AMD EPYC, Intel Xeon).", "r²SCAN+rVV10 single point of a slab in our DFT code, 5 runs (32 to 86 atoms): 16 to 118 s each on 16 vCPUs (AMD EPYC)."]}